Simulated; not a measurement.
{"series": "Ordered monolayers: R = dodecyl; bare Au(111); 4.58 molecules per nm²", "what_changes": "the head", "about": "These values are gathered from the members' own records, and the series may have further members that aren't given here. A pair of members is compared in the methods that have both. The methods disagree on it if two put it in opposite orders, each by more than any stated margin, and it's otherwise too close to tell if one is within that margin. Signs are counted likewise. A percentage is null where the mean size is within the margin. Agreement between methods doesn't show that they're right.", "quantities": [{"quantity": "the energy of the equation, per molecule, in eV", "methods_and_checks": ["Plane-wave PAW DFT in VASP 6.6.1, at 0 K with no vibrations. rev-vdW-DF2 relaxed the structures, and r²SCAN+rVV10, optB88-vdW and BEEF-vdW are single points on those. These calculations missed our marks against measured monolayers, as their changes of work function are off by 69 to 87%, mostly too negative, and their energies are unchecked. A second, harder search of 55 random layers found a packing over 0.1 eV lower for 3 of them, by up to 0.3 eV (16%). It moved their changes of work function, which depend strongly on the packing, by about 0.14 eV (12%) on average, and by up to 1.6 eV."], "members": [{"member": "R–COOH → RCOO* + ½ H₂", "rev-vdW-DF2": -0.68, "r²SCAN+rVV10": -0.76, "optB88-vdW": -1.17, "BEEF-vdW": -0.24}, {"member": "R–C≡CH → RCC* + ½ H₂", "rev-vdW-DF2": -0.74, "r²SCAN+rVV10": -0.83, "optB88-vdW": -1.09, "BEEF-vdW": -0.01}, {"member": "R–NH₂ → RNH₂*", "rev-vdW-DF2": -1.42, "r²SCAN+rVV10": -1.5, "optB88-vdW": -1.85, "BEEF-vdW": -0.95}, {"member": "R–OH → RO* + ½ H₂", "rev-vdW-DF2": -0.13, "r²SCAN+rVV10": -0.19, "optB88-vdW": -0.59, "BEEF-vdW": 0.39}, {"member": "R–PO(OH)₂ → RPO₃* + H₂", "rev-vdW-DF2": 0.35, "r²SCAN+rVV10": 0.26, "optB88-vdW": -0.16, "BEEF-vdW": 1.07}, {"member": "R–PO(OH)₂ → RPO₃H* + ½ H₂", "rev-vdW-DF2": -1.38, "r²SCAN+rVV10": -1.56, "optB88-vdW": -1.91, "BEEF-vdW": -0.69}, {"member": "R–SH → RS* + ½ H₂", "rev-vdW-DF2": -1.51, "r²SCAN+rVV10": -1.59, "optB88-vdW": -1.89, "BEEF-vdW": -0.83}, {"member": "R–SO₃H → RSO₃* + ½ H₂", "rev-vdW-DF2": -1.07, "r²SCAN+rVV10": -1.28, "optB88-vdW": -1.6, "BEEF-vdW": -0.54}], "agreement": {"margin": 0.1, "all methods": {"on_each_member's_sign": {"agree": 5, "disagree": 2, "too_close_to_tell": 1}, "on_each_pair's_order": {"agree": 24, "disagree": 0, "too_close_to_tell": 4}}, "r²SCAN+rVV10 against rev-vdW-DF2": {"on_each_member's_sign": {"agree": 8, "disagree": 0}, "on_each_pair's_order": {"agree": 24, "disagree": 0, "too_close_to_tell": 4}, "mean_difference": -0.109, "mean_absolute_difference_as_percent_of_the_mean_size": 12.0, "mean_absolute_difference_in_changes_between_members_as_percent_of_their_mean_size": 7.3}, "optB88-vdW against rev-vdW-DF2": {"on_each_member's_sign": {"agree": 7, "disagree": 1}, "on_each_pair's_order": {"agree": 24, "disagree": 0, "too_close_to_tell": 4}, "mean_difference": -0.46, "mean_absolute_difference_as_percent_of_the_mean_size": 50.5, "mean_absolute_difference_in_changes_between_members_as_percent_of_their_mean_size": 10.4}, "BEEF-vdW against rev-vdW-DF2": {"on_each_member's_sign": {"agree": 6, "disagree": 1, "too_close_to_tell": 1}, "on_each_pair's_order": {"agree": 25, "disagree": 0, "too_close_to_tell": 3}, "mean_difference": 0.598, "mean_absolute_difference_as_percent_of_the_mean_size": 65.7, "mean_absolute_difference_in_changes_between_members_as_percent_of_their_mean_size": 18.0}}}, {"quantity": "the change of work function, in eV", "methods_and_checks": ["Plane-wave PAW DFT in VASP 6.6.1, at 0 K with no vibrations. rev-vdW-DF2 relaxed the structures, and r²SCAN+rVV10, optB88-vdW and BEEF-vdW are single points on those. These calculations missed our marks against measured monolayers, as their changes of work function are off by 69 to 87%, mostly too negative, and their energies are unchecked. A second, harder search of 55 random layers found a packing over 0.1 eV lower for 3 of them, by up to 0.3 eV (16%). It moved their changes of work function, which depend strongly on the packing, by about 0.14 eV (12%) on average, and by up to 1.6 eV."], "members": [{"member": "R–COOH → RCOO* + ½ H₂", "rev-vdW-DF2": -0.89, "r²SCAN+rVV10": -0.74, "optB88-vdW": -0.83, "BEEF-vdW": -0.62}, {"member": "R–C≡CH → RCC* + ½ H₂", "rev-vdW-DF2": -2.21, "r²SCAN+rVV10": -2.18, "optB88-vdW": -2.16, "BEEF-vdW": -2.03}, {"member": "R–NH₂ → RNH₂*", "rev-vdW-DF2": -2.79, "r²SCAN+rVV10": -2.77, "optB88-vdW": -2.78, "BEEF-vdW": -2.67}, {"member": "R–OH → RO* + ½ H₂", "rev-vdW-DF2": -0.93, "r²SCAN+rVV10": -0.78, "optB88-vdW": -0.88, "BEEF-vdW": -0.7}, {"member": "R–PO(OH)₂ → RPO₃* + H₂", "rev-vdW-DF2": -0.06, "r²SCAN+rVV10": 0.29, "optB88-vdW": 0.03, "BEEF-vdW": 0.29}, {"member": "R–PO(OH)₂ → RPO₃H* + ½ H₂", "rev-vdW-DF2": -1.18, "r²SCAN+rVV10": -1.02, "optB88-vdW": -1.18, "BEEF-vdW": -0.92}, {"member": "R–SH → RS* + ½ H₂", "rev-vdW-DF2": -1.43, "r²SCAN+rVV10": -1.32, "optB88-vdW": -1.39, "BEEF-vdW": -1.2}, {"member": "R–SO₃H → RSO₃* + ½ H₂", "rev-vdW-DF2": -1.46, "r²SCAN+rVV10": -1.31, "optB88-vdW": -1.42, "BEEF-vdW": -1.2}], "agreement": {"margin": 0.3, "all methods": {"on_each_member's_sign": {"agree": 7, "disagree": 0, "too_close_to_tell": 1}, "on_each_pair's_order": {"agree": 22, "disagree": 0, "too_close_to_tell": 6}}, "r²SCAN+rVV10 against rev-vdW-DF2": {"on_each_member's_sign": {"agree": 7, "disagree": 0, "too_close_to_tell": 1}, "on_each_pair's_order": {"agree": 22, "disagree": 0, "too_close_to_tell": 6}, "mean_difference": 0.14, "mean_absolute_difference_as_percent_of_the_mean_size": 10.2, "mean_absolute_difference_in_changes_between_members_as_percent_of_their_mean_size": 11.2}, "optB88-vdW against rev-vdW-DF2": {"on_each_member's_sign": {"agree": 7, "disagree": 0, "too_close_to_tell": 1}, "on_each_pair's_order": {"agree": 22, "disagree": 0, "too_close_to_tell": 6}, "mean_difference": 0.0425, "mean_absolute_difference_as_percent_of_the_mean_size": 3.1, "mean_absolute_difference_in_changes_between_members_as_percent_of_their_mean_size": 3.3}, "BEEF-vdW against rev-vdW-DF2": {"on_each_member's_sign": {"agree": 7, "disagree": 0, "too_close_to_tell": 1}, "on_each_pair's_order": {"agree": 22, "disagree": 0, "too_close_to_tell": 6}, "mean_difference": 0.238, "mean_absolute_difference_as_percent_of_the_mean_size": 17.4, "mean_absolute_difference_in_changes_between_members_as_percent_of_their_mean_size": 7.9}}}]}